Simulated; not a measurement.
{"material": "Fdd2 TiP₂S₆(110) on Fm-3m CaO(100)", "family": "junctions of semiconductors and insulators", "design": {"substrate": "CaO", "film": "TiP2S6", "fit": 1}, "method": "One abrupt interface between two stoichiometric slabs in vacuum, at 0 K, with the film strained to the substrate. Indices are on the axes of each space group's standard setting. Each crystal was relaxed beforehand in r²SCAN+rVV10 in VASP. The learned potential PET-MAD ranked its faces and endings, and with D3 chose the arrangement, and but for magnetic metals and some other magnets set the film's thinning and inner displacements and each slab's far face, which DFT holds as they are. r²SCAN+rVV10 in our DFT code (PAW, 480 eV, dipole correction) relaxed up to 6 Å on each side of the interface, and the same atoms of each slab alone, for up to three pairs of endings. The values are those of the pair with the highest work of separation less the cost of its two cuts, which is the potential's less what the bare slabs gain in DFT. Band edges are those of the unstrained bulk crystals in HSE06, plus any spin–orbit shift from r²SCAN in VASP, lined up by the atoms' potentials in each slab's middle, and followed to the interface along any field there.", "check_against_measurements": {"summary": "The valence offsets were compared with published measurements on 103 pairs, whatever face was measured, and the conduction offsets on 40, many of them derived from measured gaps. They were 0.91 and 0.93 eV off (root mean square). Half of the valence offsets were within 0.38 eV, but 19 missed by over 1 eV, and the worst by 3.9 eV. Sorted afterwards, those with a face that is said to be made neutral by a partly filled plane, or with a warning of a field, did no better than predicting no change, and those with a gap of over 6 eV were about 1.2 eV off. The work and the dipole are unchecked. About a fifth of the library was added after this comparison: most of its magnets, ordered alloys and semimetals, every crystal of over 24 atoms, and those with Pr, Nd or a noble gas.", "properties": {"valence offset": {"bar": "missed, with a mean error in a change of 0.92 eV, against a bar of 0.35 and 1.76 for predicting no change", "least_change_taken_as_resolved": "0.95 eV"}, "conduction offset": {"bar": "missed, with a mean error in a change of 0.70 eV, against a bar of 0.35 and 1.42 for predicting no change", "least_change_taken_as_resolved": "0.95 eV"}}}, "known_limit": "Our DFT code often warns that a k-mesh, which is shifted off Γ, lacks the crystal's symmetry. For 107 bulk crystals with that warning, the HSE06 gaps were within 0.1 eV of VASP's. Its effect on the slabs is untested.", "warnings": ["Nothing tests how far the two crystals would react in time, or whether this interface could be grown. Other faces, endings or oxygen contents can give very different values."], "caution": "Some of these results are doubtful; see the notes after them.", "substrate": {"formula": "CaO", "space_group": "Fm-3m", "lattice_lengths_A": [4.793, 4.793, 4.793], "face": "(100)", "cells_in_the_ending": 1, "outer_planes_before_relaxing": "CaO, CaO at 2.4 Å", "on_the_relaxed_bare_face": "each element's outermost atom lies at a depth of 0.0 Å for Ca and 0.0 Å for O", "hse06_gap_eV": 5.31, "r2scan_rvv10_gap_without_spin_orbit_coupling_eV": 4.16, "spin_orbit_coupling_included": false, "bare_ionisation_energy_eV": 5.2, "bare_electron_affinity_eV": -0.12}, "film": {"formula": "TiP2S6", "space_group": "Fdd2", "lattice_lengths_A": [7.633, 11.07, 21.064], "face": "(110)", "cells_in_the_ending": 1, "outer_planes_before_relaxing": "S₂, S₄ at 0.4 Å, P at 0.8 Å, P at 1.6 Å (the cut goes through a plane of PS₆, and leaves it partly filled, with S₂)", "on_the_relaxed_bare_face": "each element's outermost atom lies at a depth of 0.0 Å for S, 0.5 Å for P and 1.4 Å for Ti", "note": "The lattice lengths are the unstrained crystal's, and the bare levels the strained film's.", "hse06_gap_eV": 2.33, "r2scan_rvv10_gap_without_spin_orbit_coupling_eV": 1.57, "spin_orbit_coupling_included": false, "bare_ionisation_energy_eV": 7.16, "bare_electron_affinity_eV": 4.83}, "fit": "1 cell of TiP₂S₆(110) on 12 of CaO(100), with [1-10] along [011], in 137.8 Å² and 300 atoms; the film is strained by +0.8% and −3.5% in the plane and +0.9% along its normal", "values": {"valence_offset_eV": -0.83, "conduction_offset_eV": -3.82, "work_of_separation_J_per_m2": 0.27, "shortest_distance_across_A": 2.98, "interface_dipole_eV": 1.13, "alignment": "staggered (type II), with the lower conduction edge in TiP₂S₆ and the higher valence edge in CaO"}, "standard_errors": {}, "definitions": {"valence_offset_eV": "The film's valence edge less the substrate's.", "conduction_offset_eV": "The film's conduction edge less the substrate's.", "work_of_separation_J_per_m2": "The energy to part the interface into two relaxed slabs, with the film still strained.", "shortest_distance_across_A": "The shortest distance between an atom of the substrate and one of the film.", "interface_dipole_eV": "How far joining raises the film's levels against the substrate's, from where a common vacuum level puts them."}, "search": ["the learned potential PET-MAD, with D3's dispersion, relaxed 32 placings, and has a work of separation of 0.47 J/m² for this one", "CaO ends, before relaxing and in one cell of its face, in CaO, CaO at 2.4 Å", "TiP₂S₆ ends, before relaxing and in one cell of its face, in S₂, S₄ at 0.4 Å, P at 0.8 Å, P at 1.6 Å (the cut goes through a plane of PS₆, and leaves it partly filled, with S₂)"], "other_endings": [], "bonding": "shortest distance across 2.98 Å (S–Ca, the film's atom first); contacts within 1.17 times their covalent radii and 0.7 Å of both atoms' shortest: S–Ca 4.4 per nm² at 2.98–3.26 Å", "structure": {"cell_A": [[6.778, 0.0, 0.0], [0.0, 20.335, 0.0], [0.0, 0.0, 51.84]], "symbols": "Ca O Ca O Ca O Ca O Ca O Ca O Ca O Ca O Ca O Ca O Ca O Ca O Ca O Ca O Ca O Ca O Ca O Ca O Ca O Ca O Ca O Ca O Ca O Ca O Ca O Ca O Ca O Ca O Ca O Ca O Ca O Ca O Ca O Ca O Ca O Ca O Ca O Ca O Ca O Ca O Ca O Ca O Ca O Ca O Ca O Ca O Ca O Ca O Ca O Ca O Ca O Ca O Ca O Ca O Ca O Ca O Ca O Ca O Ca O Ca O Ca O Ca O Ca O Ca O Ca O Ca O Ca O Ca O Ca O Ca O Ca O Ca O Ca O Ca O Ca O Ca O Ca O Ca O Ca O Ca O Ca O Ca O Ca O Ca O Ca O Ca O Ca O Ca O Ca O Ca O Ca O Ca O Ca O Ca O Ca O Ca O S S S S S S P P Ti Ti P P S S S S S S S S S S S S P P Ti Ti P P S S S S S S S S S S S S P P Ti Ti P P S S S S S S S S S S S S P P Ti Ti P P S S S S S S S S S S S S P P Ti Ti P P S S S S S S S S S S S S P P Ti Ti P P S S S S S S", "substrate_atoms": 192, "positions_from_the_learned_potential_A": [[1.7, 1.69, 6.5], [6.78, 20.33, 6.53], [0.0, 20.33, 8.87], [1.69, 1.69, 8.88], [1.69, 1.69, 11.26], [0.0, -0.0, 11.26], [0.0, -0.0, 13.66], [1.69, 1.69, 13.66], [1.69, 1.69, 16.05], [0.0, -0.0, 16.05], [0.0, -0.0, 18.45], [1.69, 1.69, 18.45], [1.7, 1.68, 20.85], [0.0, 0.01, 20.8], [6.78, 20.31, 23.22], [1.7, 1.7, 23.13], [1.7, 5.08, 6.5], [6.78, 3.39, 6.53], [0.0, 3.39, 8.87], [1.69, 5.08, 8.88], [1.69, 5.08, 11.26], [0.0, 3.39, 11.26], [0.0, 3.39, 13.66], [1.69, 5.08, 13.66], [1.69, 5.08, 16.05], [0.0, 3.39, 16.05], [0.0, 3.39, 18.45], [1.69, 5.08, 18.45], [1.7, 5.07, 20.86], [0.0, 3.4, 20.82], [0.0, 3.37, 23.24], [1.7, 5.09, 23.18], [1.7, 8.47, 6.5], [6.78, 6.78, 6.53], [0.0, 6.78, 8.87], [1.69, 8.47, 8.88], [1.69, 8.47, 11.26], [0.0, 6.78, 11.26], [0.0, 6.78, 13.66], [1.69, 8.47, 13.66], [1.69, 8.47, 16.05], [0.0, 6.78, 16.05], [0.0, 6.78, 18.45], [1.69, 8.47, 18.45], [1.7, 8.49, 20.86], [0.0, 6.78, 20.83], [0.0, 6.78, 23.21], [1.7, 8.47, 23.18], [1.7, 11.86, 6.5], [6.78, 10.16, 6.53], [0.0, 10.17, 8.87], [1.69, 11.86, 8.88], [1.69, 11.86, 11.26], [0.0, 10.17, 11.26], [0.0, 10.17, 13.66], [1.69, 11.86, 13.66], [1.69, 11.86, 16.05], [0.0, 10.17, 16.05], [0.0, 10.17, 18.45], [1.69, 11.86, 18.45], [1.69, 11.89, 20.87], [0.0, 10.16, 20.82], [0.01, 10.2, 23.21], [1.69, 11.85, 23.17], [1.7, 15.25, 6.5], [6.78, 13.55, 6.53], [0.0, 13.56, 8.87], [1.69, 15.25, 8.88], [1.69, 15.25, 11.26], [0.0, 13.56, 11.26], [0.0, 13.56, 13.66], [1.69, 15.25, 13.66], [1.69, 15.25, 16.05], [0.0, 13.56, 16.05], [-0.0, 13.56, 18.45], [1.69, 15.25, 18.45], [1.68, 15.25, 20.84], [0.0, 13.55, 20.8], [6.77, 13.61, 23.34], [1.71, 15.26, 23.08], [1.7, 18.64, 6.5], [6.78, 16.94, 6.53], [0.0, 16.94, 8.87], [1.69, 18.64, 8.88], [1.69, 18.64, 11.26], [0.0, 16.95, 11.26], [0.0, 16.95, 13.66], [1.69, 18.64, 13.66], [1.69, 18.64, 16.05], [0.0, 16.95, 16.05], [-0.0, 16.95, 18.45], [1.69, 18.64, 18.45], [1.69, 18.63, 20.85], [0.0, 16.95, 20.8], [6.77, 16.92, 23.3], [1.7, 18.64, 23.13], [5.08, 1.69, 6.5], [3.39, 20.33, 6.53], [3.39, 20.33, 8.87], [5.08, 1.69, 8.88], [5.08, 1.69, 11.26], [3.39, 20.34, 11.26], [3.39, -0.0, 13.66], [5.08, 1.69, 13.66], [5.08, 1.69, 16.05], [3.39, 20.34, 16.05], [3.39, -0.0, 18.45], [5.08, 1.69, 18.45], [5.08, 1.68, 20.86], [3.39, 0.01, 20.81], [3.39, 20.31, 23.25], [5.09, 1.71, 23.15], [5.08, 5.08, 6.5], [3.39, 3.39, 6.53], [3.39, 3.39, 8.87], [5.08, 5.08, 8.88], [5.08, 5.08, 11.26], [3.39, 3.39, 11.26], [3.39, 3.39, 13.66], [5.08, 5.08, 13.66], [5.08, 5.08, 16.05], [3.39, 3.39, 16.05], [3.39, 3.39, 18.45], [5.08, 5.08, 18.45], [5.08, 5.07, 20.86], [3.39, 3.4, 20.82], [3.39, 3.37, 23.25], [5.09, 5.09, 23.18], [5.08, 8.47, 6.5], [3.39, 6.78, 6.53], [3.39, 6.78, 8.87], [5.08, 8.47, 8.88], [5.08, 8.47, 11.26], [3.39, 6.78, 11.26], [3.39, 6.78, 13.66], [5.08, 8.47, 13.66], [5.08, 8.47, 16.05], [3.39, 6.78, 16.05], [3.39, 6.78, 18.45], [5.08, 8.47, 18.45], [5.08, 8.49, 20.86], [3.39, 6.78, 20.82], [3.39, 6.78, 23.21], [5.09, 8.47, 23.18], [5.08, 11.86, 6.5], [3.39, 10.16, 6.53], [3.39, 10.17, 8.87], [5.08, 11.86, 8.88], [5.08, 11.86, 11.26], [3.39, 10.17, 11.26], [3.39, 10.17, 13.66], [5.08, 11.86, 13.66], [5.08, 11.86, 16.05], [3.39, 10.17, 16.05], [3.39, 10.17, 18.45], [5.08, 11.86, 18.45], [5.09, 11.89, 20.86], [3.39, 10.16, 20.82], [3.4, 10.2, 23.23], [5.1, 11.84, 23.14], [5.08, 15.25, 6.5], [3.39, 13.55, 6.53], [3.39, 13.56, 8.87], [5.08, 15.25, 8.88], [5.08, 15.25, 11.26], [3.39, 13.56, 11.26], [3.39, 13.56, 13.66], [5.08, 15.25, 13.66], [5.08, 15.25, 16.05], [3.39, 13.56, 16.05], [3.39, 13.56, 18.45], [5.08, 15.25, 18.45], [5.09, 15.25, 20.84], [3.39, 13.54, 20.8], [3.4, 13.59, 23.28], [5.08, 15.27, 23.08], [5.08, 18.64, 6.5], [3.39, 16.94, 6.53], [3.39, 16.94, 8.87], [5.08, 18.64, 8.88], [5.08, 18.64, 11.26], [3.39, 16.95, 11.26], [3.39, 16.95, 13.66], [5.08, 18.64, 13.66], [5.08, 18.64, 16.05], [3.39, 16.95, 16.05], [3.39, 16.95, 18.45], [5.08, 18.64, 18.45], [5.09, 18.63, 20.84], [3.39, 16.96, 20.79], [3.38, 16.93, 23.19], [5.09, 18.68, 23.1], [3.14, 3.95, 45.33], [2.65, 7.28, 45.34], [6.69, 5.22, 45.17], [6.64, 9.33, 45.0], [2.9, 10.88, 44.84], [6.21, 12.77, 44.82], [1.81, 5.26, 44.84], [6.2, 10.92, 43.88], [2.0, 8.79, 43.89], [6.11, 13.39, 42.59], [4.07, 10.83, 43.21], [2.03, 5.71, 42.65], [1.34, 14.45, 41.95], [3.96, 12.5, 42.03], [0.36, 11.19, 42.11], [3.76, 9.13, 42.22], [4.0, 5.77, 42.09], [0.91, 17.78, 42.01], [0.97, 7.42, 42.24], [5.05, 15.5, 42.15], [4.86, 19.58, 41.87], [1.2, 0.68, 41.72], [4.54, 2.55, 41.79], [1.21, 4.23, 41.53], [0.13, 16.02, 41.5], [4.44, 0.85, 40.72], [6.76, 19.43, 40.36], [3.33, 4.2, 40.44], [2.33, 0.83, 40.04], [0.06, 16.07, 39.28], [5.45, 4.32, 39.09], [2.18, 2.55, 39.01], [5.55, 0.69, 39.02], [1.93, 19.57, 38.9], [2.03, 15.95, 38.83], [5.44, 7.64, 38.81], [5.91, 17.8, 38.78], [2.55, 5.78, 38.76], [2.64, 9.4, 38.69], [5.8, 10.86, 38.56], [2.38, 12.72, 38.58], [5.9, 14.48, 38.51], [4.51, 5.91, 38.31], [2.25, 10.99, 37.53], [4.58, 9.23, 37.21], [1.19, 14.31, 37.21], [0.14, 10.99, 36.89], [4.66, 5.9, 36.11], [3.26, 14.48, 35.92], [6.78, 12.72, 35.84], [3.37, 10.86, 35.85], [6.53, 9.4, 35.73], [6.62, 5.78, 35.66], [3.25, 17.81, 35.64], [3.73, 7.63, 35.61], [0.36, 15.94, 35.59], [0.46, 19.57, 35.52], [3.62, 0.69, 35.39], [0.2, 2.55, 35.41], [3.72, 4.31, 35.34], [2.33, 16.07, 35.14], [0.06, 0.82, 34.36], [2.4, 19.39, 34.04], [5.79, 4.14, 34.04], [4.73, 0.82, 33.72], [2.47, 16.07, 32.94], [1.08, 4.32, 32.75], [4.59, 2.55, 32.67], [1.18, 0.69, 32.68], [4.34, 19.57, 32.56], [4.44, 15.95, 32.49], [1.07, 7.64, 32.48], [1.54, 17.8, 32.44], [4.95, 5.78, 32.42], [5.05, 9.4, 32.35], [1.43, 10.86, 32.22], [4.79, 12.72, 32.24], [1.53, 14.48, 32.17], [0.14, 5.91, 31.97], [4.65, 10.99, 31.2], [0.22, 9.26, 30.89], [3.63, 14.33, 30.87], [2.55, 11.01, 30.53], [0.05, 5.88, 29.75], [5.79, 14.4, 29.74], [2.44, 12.72, 29.47], [5.78, 10.86, 29.52], [2.12, 9.42, 29.38], [1.91, 5.37, 29.06], [6.04, 17.6, 28.88], [6.05, 7.64, 29.22], [2.99, 15.97, 29.19], [3.16, 19.31, 28.9], [6.55, 1.02, 29.03], [3.01, 2.35, 29.14], [5.61, 4.3, 29.31], [4.95, 15.86, 28.67], [2.87, 0.71, 27.93], [4.94, 18.97, 27.32], [0.84, 3.29, 28.64], [0.74, 0.84, 27.28], [5.07, 15.35, 26.5], [0.73, 2.69, 26.37], [4.05, 0.75, 26.29], [0.3, 19.54, 26.17], [0.19, 15.26, 25.99], [4.25, 17.32, 25.96], [3.78, 13.92, 26.18]], "relaxed_positions_A": [[1.7, 1.69, 6.5], [6.78, 20.33, 6.53], [0.0, 20.33, 8.87], [1.69, 1.69, 8.88], [1.69, 1.69, 11.26], [0.0, 0.0, 11.26], [0.0, 0.0, 13.66], [1.69, 1.69, 13.66], [1.69, 1.69, 16.05], [0.0, 0.0, 16.05], [0.0, 0.0, 18.45], [1.69, 1.69, 18.45], [1.69, 1.69, 20.84], [-0.0, 0.01, 20.83], [6.77, 20.33, 23.19], [1.69, 1.69, 23.17], [1.7, 5.08, 6.5], [6.78, 3.39, 6.53], [0.0, 3.39, 8.87], [1.69, 5.08, 8.88], [1.69, 5.08, 11.26], [0.0, 3.39, 11.26], [0.0, 3.39, 13.66], [1.69, 5.08, 13.66], [1.69, 5.08, 16.05], [0.0, 3.39, 16.05], [0.0, 3.39, 18.45], [1.69, 5.08, 18.45], [1.69, 5.08, 20.85], [-0.0, 3.39, 20.85], [-0.01, 3.38, 23.22], [1.69, 5.08, 23.19], [1.7, 8.47, 6.5], [6.78, 6.78, 6.53], [0.0, 6.78, 8.87], [1.69, 8.47, 8.88], [1.69, 8.47, 11.26], [0.0, 6.78, 11.26], [0.0, 6.78, 13.66], [1.69, 8.47, 13.66], [1.69, 8.47, 16.05], [0.0, 6.78, 16.05], [0.0, 6.78, 18.45], [1.69, 8.47, 18.45], [1.7, 8.48, 20.84], [-0.0, 6.78, 20.86], [-0.0, 6.78, 23.21], [1.7, 8.47, 23.18], [1.7, 11.86, 6.5], [6.78, 10.16, 6.53], [0.0, 10.17, 8.87], [1.69, 11.86, 8.88], [1.69, 11.86, 11.26], [0.0, 10.17, 11.26], [0.0, 10.17, 13.66], [1.69, 11.86, 13.66], [1.69, 11.86, 16.05], [0.0, 10.17, 16.05], [0.0, 10.17, 18.45], [1.69, 11.86, 18.45], [1.69, 11.88, 20.85], [0.0, 10.16, 20.85], [0.0, 10.18, 23.21], [1.69, 11.86, 23.18], [1.7, 15.25, 6.5], [6.78, 13.55, 6.53], [0.0, 13.56, 8.87], [1.69, 15.25, 8.88], [1.69, 15.25, 11.26], [0.0, 13.56, 11.26], [0.0, 13.56, 13.66], [1.69, 15.25, 13.66], [1.69, 15.25, 16.05], [0.0, 13.56, 16.05], [0.0, 13.56, 18.45], [1.69, 15.25, 18.45], [1.69, 15.24, 20.83], [-0.0, 13.55, 20.85], [6.78, 13.58, 23.28], [1.71, 15.25, 23.11], [1.7, 18.64, 6.5], [6.78, 16.94, 6.53], [0.0, 16.94, 8.87], [1.69, 18.64, 8.88], [1.69, 18.64, 11.26], [0.0, 16.95, 11.26], [0.0, 16.95, 13.66], [1.69, 18.64, 13.66], [1.69, 18.64, 16.05], [0.0, 16.95, 16.05], [0.0, 16.95, 18.45], [1.69, 18.64, 18.45], [1.69, 18.63, 20.83], [-0.0, 16.95, 20.84], [6.77, 16.93, 23.25], [1.69, 18.64, 23.15], [5.08, 1.69, 6.5], [3.39, 20.33, 6.53], [3.39, 20.33, 8.87], [5.08, 1.69, 8.88], [5.08, 1.69, 11.26], [3.39, 20.34, 11.26], [3.39, 0.0, 13.66], [5.08, 1.69, 13.66], [5.08, 1.69, 16.05], [3.39, 20.34, 16.05], [3.39, 0.0, 18.45], [5.08, 1.69, 18.45], [5.08, 1.69, 20.84], [3.38, 0.01, 20.85], [3.38, 20.32, 23.22], [5.08, 1.7, 23.18], [5.08, 5.08, 6.5], [3.39, 3.39, 6.53], [3.39, 3.39, 8.87], [5.08, 5.08, 8.88], [5.08, 5.08, 11.26], [3.39, 3.39, 11.26], [3.39, 3.39, 13.66], [5.08, 5.08, 13.66], [5.08, 5.08, 16.05], [3.39, 3.39, 16.05], [3.39, 3.39, 18.45], [5.08, 5.08, 18.45], [5.08, 5.08, 20.84], [3.39, 3.39, 20.86], [3.39, 3.38, 23.23], [5.08, 5.08, 23.18], [5.08, 8.47, 6.5], [3.39, 6.78, 6.53], [3.39, 6.78, 8.87], [5.08, 8.47, 8.88], [5.08, 8.47, 11.26], [3.39, 6.78, 11.26], [3.39, 6.78, 13.66], [5.08, 8.47, 13.66], [5.08, 8.47, 16.05], [3.39, 6.78, 16.05], [3.39, 6.78, 18.45], [5.08, 8.47, 18.45], [5.08, 8.48, 20.84], [3.39, 6.78, 20.86], [3.39, 6.78, 23.21], [5.08, 8.47, 23.18], [5.08, 11.86, 6.5], [3.39, 10.16, 6.53], [3.39, 10.17, 8.87], [5.08, 11.86, 8.88], [5.08, 11.86, 11.26], [3.39, 10.17, 11.26], [3.39, 10.17, 13.66], [5.08, 11.86, 13.66], [5.08, 11.86, 16.05], [3.39, 10.17, 16.05], [3.39, 10.17, 18.45], [5.08, 11.86, 18.45], [5.09, 11.87, 20.84], [3.39, 10.16, 20.85], [3.39, 10.18, 23.22], [5.09, 11.85, 23.16], [5.08, 15.25, 6.5], [3.39, 13.55, 6.53], [3.39, 13.56, 8.87], [5.08, 15.25, 8.88], [5.08, 15.25, 11.26], [3.39, 13.56, 11.26], [3.39, 13.56, 13.66], [5.08, 15.25, 13.66], [5.08, 15.25, 16.05], [3.39, 13.56, 16.05], [3.39, 13.56, 18.45], [5.08, 15.25, 18.45], [5.09, 15.25, 20.83], [3.39, 13.55, 20.84], [3.4, 13.57, 23.25], [5.07, 15.28, 23.12], [5.08, 18.64, 6.5], [3.39, 16.94, 6.53], [3.39, 16.94, 8.87], [5.08, 18.64, 8.88], [5.08, 18.64, 11.26], [3.39, 16.95, 11.26], [3.39, 16.95, 13.66], [5.08, 18.64, 13.66], [5.08, 18.64, 16.05], [3.39, 16.95, 16.05], [3.39, 16.95, 18.45], [5.08, 18.64, 18.45], [5.08, 18.63, 20.83], [3.38, 16.95, 20.82], [3.37, 16.94, 23.18], [5.08, 18.66, 23.14], [3.12, 3.96, 45.34], [2.64, 7.29, 45.35], [6.67, 5.22, 45.19], [6.63, 9.34, 45.01], [2.88, 10.89, 44.85], [6.19, 12.78, 44.84], [1.79, 5.27, 44.86], [6.18, 10.93, 43.89], [1.98, 8.8, 43.9], [6.09, 13.4, 42.61], [4.05, 10.84, 43.23], [2.01, 5.72, 42.66], [1.32, 14.46, 41.96], [3.94, 12.51, 42.04], [0.35, 11.2, 42.12], [3.75, 9.14, 42.23], [3.99, 5.78, 42.1], [0.89, 17.79, 42.03], [0.95, 7.43, 42.25], [5.03, 15.51, 42.16], [4.84, 19.59, 41.88], [1.19, 0.69, 41.73], [4.52, 2.56, 41.8], [1.19, 4.24, 41.54], [0.11, 16.03, 41.51], [4.42, 0.86, 40.73], [6.74, 19.44, 40.38], [3.32, 4.21, 40.45], [2.31, 0.84, 40.06], [0.05, 16.08, 39.29], [5.43, 4.33, 39.1], [2.17, 2.56, 39.02], [5.53, 0.7, 39.04], [1.92, 19.57, 38.92], [2.01, 15.95, 38.84], [5.42, 7.65, 38.83], [5.89, 17.81, 38.79], [2.53, 5.79, 38.77], [2.62, 9.41, 38.7], [5.78, 10.87, 38.58], [2.37, 12.73, 38.59], [5.89, 14.49, 38.52], [4.49, 5.92, 38.32], [2.23, 11.0, 37.54], [4.56, 9.24, 37.22], [1.18, 14.32, 37.22], [0.12, 11.0, 36.9], [4.64, 5.91, 36.13], [3.25, 14.49, 35.93], [6.76, 12.73, 35.85], [3.35, 10.87, 35.87], [6.51, 9.41, 35.75], [6.6, 5.79, 35.68], [3.24, 17.82, 35.66], [3.71, 7.64, 35.62], [0.34, 15.95, 35.6], [0.44, 19.58, 35.53], [3.6, 0.7, 35.41], [0.18, 2.56, 35.42], [3.7, 4.32, 35.35], [2.31, 16.08, 35.16], [0.04, 0.83, 34.37], [2.38, 19.4, 34.05], [5.77, 4.15, 34.05], [4.72, 0.83, 33.73], [2.46, 16.08, 32.96], [1.06, 4.33, 32.77], [4.58, 2.56, 32.68], [1.16, 0.7, 32.7], [4.33, 19.57, 32.58], [4.42, 15.95, 32.51], [1.05, 7.65, 32.49], [1.52, 17.81, 32.45], [4.94, 5.79, 32.43], [5.03, 9.41, 32.36], [1.42, 10.87, 32.24], [4.78, 12.73, 32.25], [1.52, 14.49, 32.18], [0.13, 5.92, 31.99], [4.63, 11.01, 31.21], [0.2, 9.26, 30.9], [3.62, 14.38, 30.85], [2.53, 11.03, 30.54], [0.08, 5.85, 29.76], [5.79, 14.42, 29.77], [2.43, 12.74, 29.49], [5.75, 10.85, 29.53], [2.1, 9.43, 29.39], [1.92, 5.32, 29.07], [6.05, 17.62, 28.92], [6.09, 7.62, 29.25], [3.0, 15.96, 29.17], [3.19, 19.29, 28.92], [6.55, 0.97, 29.01], [2.99, 2.31, 29.17], [5.63, 4.28, 29.33], [4.98, 15.88, 28.66], [2.88, 0.67, 27.94], [5.0, 19.0, 27.31], [0.84, 3.21, 28.64], [0.78, 0.8, 27.25], [5.13, 15.35, 26.49], [0.77, 2.66, 26.36], [4.08, 0.75, 26.31], [0.34, 19.52, 26.12], [0.23, 15.24, 25.99], [4.31, 17.37, 25.97], [3.77, 13.99, 26.21]], "largest_force_eV_per_A": 0.047}, "notes_on_the_results": {"warnings": ["The slab of TiP₂S₆ carries a field, by which its levels are put 0.19 eV lower at the interface than in its middle. The values are less sure for that.", "Alone, the slab of TiP₂S₆ has states deep in its gap, as a face that isn't fully reconstructed does. Its bare levels, the dipole and the work may therefore be far from a real surface's, and so may the line-up where the crystals hardly bond.", "The joined cell has next to no gap in r²SCAN, so the offsets depend on how the states there are filled.", "The joined cell has rearranged, moving an atom of Ti in TiP₂S₆ by 1.4 Å, and another search could end elsewhere.", "Alone, the slab of TiP₂S₆ has rearranged, moving an atom of Ti by 1.5 Å, much as in the joined cell. Its bare levels are that slab's, and the work is measured against it."]}, "run_times": ["structure search with the learned potential PET-MAD and D3 (300 atoms): 526 s on 16 vCPUs (Intel Xeon).", "r²SCAN+rVV10 potentials and edges of a bulk crystal in our DFT code, 2 runs (2 to 18 atoms): 4 to 48 s each on 16 vCPUs (AMD EPYC, Intel Xeon).", "HSE06 band edges of a bulk crystal in our DFT code, 2 runs (2 to 18 atoms): 9 to 22 s each on 16 vCPUs (AMD EPYC).", "r²SCAN+rVV10 relaxation of a slab in our DFT code (300 atoms): 1,896 s on 60 vCPUs (Intel Xeon).", "r²SCAN+rVV10 single point of a slab in our DFT code (300 atoms): 705 s on 60 vCPUs (Intel Xeon).", "r²SCAN+rVV10 relaxation of a slab in our DFT code, 2 runs (108 to 192 atoms): 143 to 230 s each on 16 vCPUs (AMD EPYC).", "r²SCAN+rVV10 single point of a slab in our DFT code, 2 runs (108 to 192 atoms): 111 to 182 s each on 16 vCPUs (AMD EPYC, Intel Xeon)."]}